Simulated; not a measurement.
{"material": "Fm-3m VN(100) on I4/mmm Sr₂TiO₄(001)", "family": "metals on semiconductors and insulators", "design": {"substrate": "Sr2TiO4", "film": "VN", "fit": 1}, "method": "One abrupt interface between two stoichiometric slabs in vacuum, at 0 K, with the film strained to the substrate. Indices are on the axes of each space group's standard setting. Each crystal was relaxed beforehand in r²SCAN+rVV10 in VASP. The learned potential PET-MAD ranked its faces and endings, and with D3 chose the arrangement, and but for magnetic metals and some other magnets set the film's thinning and inner displacements and each slab's far face, which DFT holds as they are. r²SCAN+rVV10 in our DFT code (PAW, 480 eV, dipole correction) relaxed up to 6 Å on each side of the interface, and the same atoms of each slab alone, for up to three pairs of endings. The values are those of the pair with the highest work of separation less the cost of its two cuts, which is the potential's less what the bare slabs gain in DFT. Band edges are those of the unstrained bulk crystals in HSE06, plus any spin–orbit shift from r²SCAN in VASP, lined up by the atoms' potentials in each slab's middle, and followed to the interface along any field there.", "check_against_measurements": {"summary": "The barriers were compared with published measurements on 249 pairs, whatever face was measured and with a pair's two barriers related by its measured gap, and were 0.45 eV off for electrons and 0.53 for holes (root mean square), with the largest misses on wide gaps. Their differences between two substrates under one metal beat predicting none, though for electrons only narrowly without the gaps of over 5 eV, but those between two metals on one substrate didn't: they were 0.44 eV off against 0.38, though 70% of those measured at 0.2 eV or more had the right sign. The works were compared with those of 62 pairs, mostly from liquid drops on ceramics or glass and then raised by 28% (the median by which the solid metals' calculated surface energies exceed their liquids' measured surface tensions), and were 0.76 J/m² too high on average, most of all on nitrides, SiC and diamond, and their differences were worse than predicting none (1.04 against 0.54 J/m²). The dipole is unchecked. Where two metals' barriers were calculated to differ by 0.65 eV or more, the measured difference was typically a third of that, so a ranking of metals is the calculation's, and may not hold in real contacts. The 25 electron barriers that were calculated at 0.6 eV or less, with 1.5 eV or more for holes, were 0.5 eV too low on average. About a fifth of the library was added after this comparison: most of its magnets, ordered alloys and semimetals, every crystal of over 24 atoms, and those with Pr, Nd or a noble gas. Eleven electron barriers with those metals, seven of them Cr's, were then 0.77 eV off, or 0.43 without Cr on BN, which was 2.2 eV too low. Three more were stopped unfinished.", "properties": {"electron barrier": {"bar": "missed, with an error in a change of substrate of 0.63 eV, against a bar of 0.40 and 1.31 for predicting no change", "least_change_taken_as_resolved": "0.65 eV"}, "hole barrier": {"bar": "missed, with an error in a change of substrate of 0.80 eV, against a bar of 0.40 and 1.71 for predicting no change", "least_change_taken_as_resolved": "0.8 eV"}}, "failed": {"a barrier's change between two metals on one substrate": "an error of 0.44 eV, against a bar of 0.40 and 0.38 for predicting no change", "work of separation": "an error in a change of 1.04 J/m², against a bar of 0.45 and 0.54 for predicting no change"}}, "known_limit": "Against measurements of liquid metals on crystals with a gap, this method's works of separation did worse than predicting no change. They are those of ideal, clean faces, and can be many times the measured ones, above all on diamond, SiC and nitrides. Our DFT code often warns that a k-mesh, which is shifted off Γ, lacks the crystal's symmetry. For 107 bulk crystals with that warning, the HSE06 gaps were within 0.1 eV of VASP's. Its effect on the slabs is untested.", "warnings": ["VN is taken to have no magnetic order, and so has no spin here, whether or not r²SCAN would give it a moment.", "Nothing tests how far the two crystals would react in time, or whether this interface could be grown. Other faces, endings or oxygen contents can give very different values."], "caution": "Some of these results are doubtful; see the notes after them.", "substrate": {"formula": "Sr2TiO4", "space_group": "I4/mmm", "lattice_lengths_A": [3.881, 3.881, 12.579], "face": "(001)", "cells_in_the_ending": 1, "outer_planes_before_relaxing": "SrO, TiO₂ at 2.0 Å", "on_the_relaxed_bare_face": "each element's outermost atom lies at a depth of 0.0 Å for O, 0.2 Å for Sr and 1.9 Å for Ti", "hse06_gap_eV": 3.53, "r2scan_rvv10_gap_without_spin_orbit_coupling_eV": 2.43, "spin_orbit_coupling_included": true, "bare_ionisation_energy_eV": 4.86, "bare_electron_affinity_eV": 1.32}, "film": {"formula": "VN", "space_group": "Fm-3m", "lattice_lengths_A": [4.099, 4.099, 4.099], "face": "(100)", "cells_in_the_ending": 1, "outer_planes_before_relaxing": "VN, VN at 2.0 Å", "on_the_relaxed_bare_face": "each element's outermost atom lies at a depth of 0.0 Å for N and 0.3 Å for V", "note": "The lattice lengths are the unstrained crystal's, and the bare levels the strained film's.", "bare_work_function_eV": 3.77}, "fit": "9 cells of VN(100) on 5 of Sr₂TiO₄(001), with [01-1] along [2-10], in 75.3 Å² and 213 atoms; the film is strained by −0.2% and −0.2% in the plane and +0.3% along its normal", "values": {"electron_barrier_eV": 0.24, "hole_barrier_eV": 3.29, "work_of_separation_J_per_m2": 0.84, "shortest_distance_across_A": 1.84, "interface_dipole_eV": 2.2}, "standard_errors": {"electron_barrier_eV": 0.2, "hole_barrier_eV": 0.2, "interface_dipole_eV": 0.2}, "definitions": {"electron_barrier_eV": "The substrate's conduction edge less the Fermi level.", "hole_barrier_eV": "The Fermi level less the substrate's valence edge.", "work_of_separation_J_per_m2": "The energy to part the interface into two relaxed slabs, with the film still strained.", "shortest_distance_across_A": "The shortest distance between an atom of the substrate and one of the film.", "interface_dipole_eV": "How far joining raises the film's levels against the substrate's, from where a common vacuum level puts them.", "standard_errors": "Rough allowances for tied endings, a field in a slab, charge in r²SCAN's bands or a semimetal's gap on the k-mesh. They aren't statistical, and leave out the method's own error."}, "search": ["the learned potential PET-MAD, with D3's dispersion, relaxed 32 placings, and has a work of separation of 1.06 J/m² for this one", "Sr₂TiO₄ ends, before relaxing and in one cell of its face, in SrO, TiO₂ at 2.0 Å", "VN ends, before relaxing and in one cell of its face, in VN, VN at 2.0 Å"], "other_endings": [], "bonding": "shortest distance across 1.84 Å (V–O, the film's atom first); contacts within 1.17 times their covalent radii and 0.7 Å of both atoms' shortest: V–O 2.7 per nm² at 1.84–1.93 Å, N–Sr 6.6 per nm² at 2.67–2.97 Å, V–Sr 6.6 per nm² at 3.07–3.39 Å", "structure": {"cell_A": [[3.881, 7.763, 0.0], [-7.763, 3.881, 0.0], [0.0, 0.0, 43.2]], "symbols": "O Sr Ti O O Sr O O Sr Ti O O Sr O O Sr Ti O O Sr O O Sr Ti O O Sr O O Sr Ti O O Sr O O Sr Ti O O Sr O O Sr Ti O O Sr O O Sr Ti O O Sr O O Sr Ti O O Sr O O Sr Ti O O Sr O O Sr Ti O O Sr O O Sr Ti O O Sr O O Sr Ti O O Sr O O Sr Ti O O Sr O O Sr Ti O O Sr O V N V N V N V N V N V N V N V N V N V N V N V N V N V N V N V N V N V N V N V N V N V N V N V N V N V N V N V N V N V N V N V N V N V N V N V N V N V N V N V N V N V N V N V N V N V N V N V N V N V N V N V N V N V N", "substrate_atoms": 105, "positions_from_the_learned_potential_A": [[-3.89, 3.88, 6.84], [-1.94, 5.83, 7.01], [-3.88, 3.89, 8.78], [-1.94, 3.88, 8.79], [-3.88, 5.82, 8.79], [-1.94, 5.82, 10.64], [-3.89, 3.88, 10.79], [-1.94, 5.82, 13.11], [-3.88, 3.88, 13.26], [-1.94, 5.82, 15.1], [-3.88, 5.82, 15.1], [-1.94, 3.88, 15.1], [-3.88, 3.88, 16.93], [-1.94, 5.82, 17.09], [-3.98, 3.81, 19.43], [-1.89, 5.86, 19.56], [-3.91, 3.88, 21.26], [-2.01, 3.87, 21.43], [-3.9, 5.79, 21.35], [-1.94, 5.81, 23.27], [0.1, 7.71, 23.29], [-3.89, 7.76, 6.84], [-1.94, 9.71, 7.01], [-3.88, 7.77, 8.78], [-1.94, 7.76, 8.79], [-3.88, 9.7, 8.79], [-1.94, 9.71, 10.64], [-3.89, 7.76, 10.79], [-1.94, 9.7, 13.11], [-3.88, 7.76, 13.26], [-1.94, 9.7, 15.1], [-3.88, 9.7, 15.1], [-1.94, 7.76, 15.1], [-3.88, 7.76, 16.93], [-1.94, 9.7, 17.09], [-3.88, 7.77, 19.39], [-1.93, 9.6, 19.54], [-3.88, 7.76, 21.41], [-1.91, 7.76, 21.35], [-3.86, 9.72, 21.42], [-2.07, 9.65, 23.28], [-3.91, 4.29, 23.85], [3.87, 7.76, 6.84], [-5.82, 5.83, 7.01], [-7.76, 3.89, 8.78], [-5.83, 3.88, 8.79], [-0.0, 1.94, 8.79], [-5.82, 5.82, 10.64], [3.88, 7.76, 10.79], [-5.82, 5.82, 13.11], [-7.76, 3.88, 13.26], [-5.82, 5.82, 15.1], [0.0, 1.94, 15.1], [-5.82, 3.88, 15.1], [-7.76, 3.88, 16.93], [-5.82, 5.82, 17.09], [-7.66, 3.91, 19.43], [-5.83, 5.93, 19.54], [-7.73, 3.88, 21.25], [-5.82, 3.87, 21.63], [0.02, 1.88, 21.52], [-5.72, 5.91, 23.27], [-3.78, 7.68, 23.27], [-0.01, 3.88, 6.84], [1.95, 5.83, 7.01], [0.0, 3.89, 8.78], [1.94, 3.88, 8.79], [-0.0, 5.82, 8.79], [1.94, 5.82, 10.64], [-0.0, 3.88, 10.79], [1.94, 5.82, 13.11], [0.0, 3.88, 13.26], [1.94, 5.82, 15.1], [0.0, 5.82, 15.1], [-5.82, 7.76, 15.1], [0.0, 3.88, 16.93], [1.94, 5.82, 17.09], [-0.04, 3.8, 19.41], [1.89, 5.79, 19.56], [-0.02, 3.88, 21.46], [1.94, 3.89, 21.41], [0.0, 5.82, 21.33], [1.88, 5.87, 23.28], [-4.01, 11.34, 23.87], [-0.01, 7.76, 6.84], [-1.94, 1.95, 7.01], [0.0, 7.77, 8.78], [1.94, 7.76, 8.79], [-0.0, 9.7, 8.79], [-1.94, 1.94, 10.64], [-0.0, 7.76, 10.79], [-1.94, 1.94, 13.11], [0.0, 7.76, 13.26], [-1.94, 1.94, 15.1], [-3.88, 1.94, 15.1], [1.94, 7.76, 15.1], [0.0, 7.76, 16.93], [-1.94, 1.94, 17.09], [0.07, 7.85, 19.41], [-1.94, 1.94, 19.56], [0.0, 7.77, 21.45], [2.02, 7.77, 21.42], [-3.89, 1.99, 21.55], [-1.89, 1.87, 23.31], [-0.09, 3.91, 23.29], [-3.42, 9.07, 36.11], [-4.06, 11.01, 36.36], [-5.35, 8.43, 34.31], [-3.41, 9.08, 34.19], [-3.42, 9.08, 32.16], [-5.36, 8.43, 32.16], [-5.46, 8.34, 30.22], [-3.47, 9.03, 30.09], [-3.5, 9.05, 27.97], [-5.42, 8.45, 28.14], [-5.34, 8.5, 26.25], [-3.45, 9.2, 25.9], [-6.01, 3.9, 36.11], [-6.65, 5.84, 36.36], [-4.06, 11.02, 34.31], [-6.0, 3.9, 34.19], [-6.0, 3.9, 32.16], [-4.06, 11.02, 32.16], [-3.95, 10.97, 30.2], [-6.04, 3.99, 30.07], [-6.13, 3.97, 27.91], [-4.08, 10.99, 28.0], [-3.96, 11.36, 25.72], [-5.94, 3.96, 25.88], [-4.71, 6.49, 36.11], [-5.36, 8.43, 36.36], [-6.64, 5.84, 34.31], [-4.7, 6.49, 34.19], [-4.71, 6.49, 32.16], [-6.65, 5.84, 32.16], [-6.58, 6.01, 30.25], [-4.65, 6.53, 30.08], [-4.65, 6.48, 27.96], [-6.65, 5.91, 28.15], [-6.65, 5.96, 26.26], [-4.77, 6.57, 25.9], [-0.83, 7.78, 36.11], [-1.47, 9.72, 36.36], [-2.76, 7.14, 34.31], [-0.82, 7.78, 34.19], [-0.83, 7.78, 32.16], [-2.77, 7.13, 32.16], [-2.64, 7.12, 30.23], [-0.8, 7.9, 30.1], [-0.77, 7.81, 28.01], [-2.74, 7.14, 28.09], [-2.96, 7.31, 26.16], [-0.98, 7.77, 25.94], [-3.42, 2.6, 36.11], [-4.06, 4.55, 36.36], [-1.47, 9.72, 34.31], [-3.41, 2.61, 34.19], [-3.42, 2.61, 32.16], [-1.48, 9.72, 32.16], [-1.62, 9.83, 30.23], [-3.51, 2.66, 30.08], [-3.44, 2.75, 27.94], [-1.52, 9.77, 28.12], [-1.51, 9.7, 26.27], [-3.4, 2.49, 25.86], [-2.13, 5.19, 36.11], [-2.77, 7.13, 36.36], [-4.06, 4.55, 34.31], [-2.11, 5.19, 34.19], [-2.12, 5.19, 32.16], [-4.06, 4.55, 32.16], [-4.17, 4.6, 30.19], [-2.18, 5.16, 30.09], [-2.19, 5.12, 27.95], [-4.12, 4.57, 27.98], [-3.9, 4.31, 25.66], [-2.14, 5.23, 25.89], [1.75, 6.49, 36.11], [1.11, 8.43, 36.36], [-0.17, 5.84, 34.31], [1.77, 6.49, 34.19], [1.76, 6.49, 32.16], [-0.18, 5.84, 32.16], [-0.36, 5.97, 30.23], [1.75, 6.53, 30.14], [1.77, 6.57, 28.0], [-0.22, 5.88, 28.16], [-0.24, 5.86, 26.25], [1.69, 6.52, 25.92], [-0.83, 1.31, 36.11], [-1.47, 3.25, 36.36], [1.12, 8.43, 34.31], [-0.82, 1.31, 34.19], [-0.83, 1.31, 32.16], [1.11, 8.43, 32.16], [1.18, 8.61, 30.23], [-0.76, 1.3, 30.09], [-0.76, 1.23, 27.97], [1.13, 8.5, 28.11], [0.88, 8.32, 26.19], [-0.85, 1.43, 25.91], [0.46, 3.9, 36.11], [-0.18, 5.84, 36.36], [-1.47, 3.25, 34.31], [0.47, 3.9, 34.19], [0.47, 3.9, 32.16], [-1.48, 3.25, 32.16], [-1.58, 3.13, 30.24], [0.36, 3.97, 30.14], [0.35, 3.98, 28.07], [-1.5, 3.21, 28.14], [-1.42, 3.34, 26.22], [0.47, 3.98, 26.05]], "relaxed_positions_A": [[-3.89, 3.88, 6.84], [-1.94, 5.83, 7.01], [-3.88, 3.89, 8.78], [-1.94, 3.88, 8.79], [-3.88, 5.82, 8.79], [-1.94, 5.82, 10.64], [-3.89, 3.88, 10.79], [-1.94, 5.82, 13.11], [-3.88, 3.88, 13.26], [-1.94, 5.82, 15.1], [-3.88, 5.82, 15.1], [-1.94, 3.88, 15.1], [-3.88, 3.88, 16.93], [-1.94, 5.82, 17.09], [-3.97, 3.83, 19.42], [-1.9, 5.86, 19.57], [-3.91, 3.89, 21.26], [-2.01, 3.88, 21.41], [-3.9, 5.8, 21.36], [-1.98, 5.78, 23.28], [0.13, 7.74, 23.28], [-3.89, 7.76, 6.84], [-1.94, 9.71, 7.01], [-3.88, 7.77, 8.78], [-1.94, 7.76, 8.79], [-3.88, 9.7, 8.79], [-1.94, 9.71, 10.64], [-3.89, 7.76, 10.79], [-1.94, 9.7, 13.11], [-3.88, 7.76, 13.26], [-1.94, 9.7, 15.1], [-3.88, 9.7, 15.1], [-1.94, 7.76, 15.1], [-3.88, 7.76, 16.93], [-1.94, 9.7, 17.09], [-3.88, 7.77, 19.37], [-1.93, 9.6, 19.54], [-3.89, 7.77, 21.43], [-1.92, 7.76, 21.36], [-3.86, 9.73, 21.39], [-2.02, 9.67, 23.26], [-3.94, 4.19, 23.81], [3.87, 7.76, 6.84], [-5.82, 5.83, 7.01], [-7.76, 3.89, 8.78], [-5.83, 3.88, 8.79], [-0.0, 1.94, 8.79], [-5.82, 5.82, 10.64], [3.88, 7.76, 10.79], [-5.82, 5.82, 13.11], [-7.76, 3.88, 13.26], [-5.82, 5.82, 15.1], [0.0, 1.94, 15.1], [-5.82, 3.88, 15.1], [-7.76, 3.88, 16.93], [-5.82, 5.82, 17.09], [-7.67, 3.92, 19.39], [-5.83, 5.93, 19.55], [-7.75, 3.88, 21.22], [-5.84, 3.88, 21.57], [0.0, 1.89, 21.51], [-5.72, 5.88, 23.3], [-3.83, 7.73, 23.27], [-0.01, 3.88, 6.84], [1.95, 5.83, 7.01], [0.0, 3.89, 8.78], [1.94, 3.88, 8.79], [-0.0, 5.82, 8.79], [1.94, 5.82, 10.64], [-0.0, 3.88, 10.79], [1.94, 5.82, 13.11], [0.0, 3.88, 13.26], [1.94, 5.82, 15.1], [0.0, 5.82, 15.1], [-5.82, 7.76, 15.1], [0.0, 3.88, 16.93], [1.94, 5.82, 17.09], [-0.04, 3.8, 19.38], [1.88, 5.78, 19.57], [-0.02, 3.88, 21.47], [1.93, 3.89, 21.39], [-0.0, 5.82, 21.32], [1.89, 5.86, 23.28], [-3.97, 11.32, 23.87], [-0.01, 7.76, 6.84], [-1.94, 1.95, 7.01], [0.0, 7.77, 8.78], [1.94, 7.76, 8.79], [-0.0, 9.7, 8.79], [-1.94, 1.94, 10.64], [-0.0, 7.76, 10.79], [-1.94, 1.94, 13.11], [0.0, 7.76, 13.26], [-1.94, 1.94, 15.1], [-3.88, 1.94, 15.1], [1.94, 7.76, 15.1], [0.0, 7.76, 16.93], [-1.94, 1.94, 17.09], [0.05, 7.84, 19.38], [-1.95, 1.95, 19.57], [0.0, 7.76, 21.45], [2.01, 7.76, 21.39], [-3.9, 1.99, 21.5], [-1.94, 1.9, 23.31], [-0.09, 3.93, 23.29], [-3.44, 9.11, 36.13], [-4.08, 11.05, 36.38], [-5.37, 8.46, 34.33], [-3.42, 9.11, 34.21], [-3.43, 9.11, 32.18], [-5.37, 8.46, 32.18], [-5.46, 8.3, 30.21], [-3.48, 9.01, 30.16], [-3.46, 9.2, 28.16], [-5.35, 8.45, 28.16], [-5.36, 8.53, 26.28], [-3.47, 9.16, 26.01], [-6.02, 3.93, 36.13], [-6.67, 5.87, 36.38], [-4.07, 11.05, 34.33], [-6.01, 3.93, 34.21], [-6.02, 3.93, 32.18], [-4.08, 11.05, 32.18], [-3.94, 10.98, 30.13], [-6.01, 4.04, 30.13], [-6.03, 3.92, 28.05], [-4.08, 11.07, 28.01], [-3.92, 11.37, 25.71], [-5.94, 3.95, 25.95], [-4.73, 6.52, 36.13], [-5.37, 8.46, 36.38], [-6.66, 5.88, 34.33], [-4.72, 6.52, 34.21], [-4.73, 6.52, 32.18], [-6.67, 5.88, 32.18], [-6.56, 6.08, 30.22], [-4.61, 6.51, 30.12], [-4.68, 6.41, 28.04], [-6.65, 5.88, 28.18], [-6.67, 6.0, 26.31], [-4.77, 6.58, 25.98], [-0.85, 7.81, 36.13], [-1.49, 9.76, 36.38], [-2.78, 7.17, 34.33], [-0.84, 7.82, 34.21], [-0.84, 7.82, 32.18], [-2.78, 7.17, 32.18], [-2.61, 7.06, 30.24], [-0.81, 7.92, 30.13], [-0.8, 7.79, 28.04], [-2.78, 7.19, 28.12], [-2.9, 7.2, 26.21], [-0.99, 7.72, 25.89], [-3.44, 2.64, 36.13], [-4.08, 4.58, 36.38], [-1.48, 9.76, 34.33], [-3.42, 2.64, 34.21], [-3.43, 2.64, 32.18], [-1.49, 9.76, 32.18], [-1.66, 9.84, 30.2], [-3.54, 2.64, 30.09], [-3.43, 2.7, 27.96], [-1.48, 9.75, 28.15], [-1.53, 9.64, 26.29], [-3.4, 2.43, 25.84], [-2.14, 5.23, 36.13], [-2.78, 7.17, 36.38], [-4.07, 4.58, 34.33], [-2.13, 5.23, 34.21], [-2.14, 5.23, 32.18], [-4.08, 4.58, 32.18], [-4.08, 4.55, 30.18], [-2.16, 5.12, 30.1], [-2.17, 5.25, 27.96], [-4.08, 4.56, 27.98], [-3.92, 4.22, 25.73], [-2.19, 5.18, 25.87], [1.74, 6.52, 36.13], [1.1, 8.46, 36.38], [-0.19, 5.88, 34.33], [1.75, 6.52, 34.21], [1.74, 6.52, 32.18], [-0.2, 5.88, 32.18], [-0.4, 5.97, 30.23], [1.75, 6.53, 30.17], [1.79, 6.52, 28.06], [-0.2, 5.88, 28.16], [-0.3, 5.84, 26.26], [1.68, 6.52, 25.96], [-0.85, 1.34, 36.13], [-1.49, 3.29, 36.38], [1.1, 8.46, 34.33], [-0.84, 1.35, 34.21], [-0.84, 1.35, 32.18], [1.1, 8.46, 32.18], [1.18, 8.61, 30.22], [-0.74, 1.31, 30.15], [-0.86, 1.3, 28.11], [1.11, 8.48, 28.11], [0.85, 8.32, 26.22], [-0.84, 1.4, 25.96], [0.44, 3.93, 36.13], [-0.2, 5.87, 36.38], [-1.48, 3.29, 34.33], [0.46, 3.93, 34.21], [0.45, 3.93, 32.18], [-1.49, 3.29, 32.18], [-1.61, 3.11, 30.21], [0.33, 3.99, 30.19], [0.49, 3.97, 28.21], [-1.49, 3.29, 28.14], [-1.41, 3.27, 26.26], [0.46, 4.0, 26.08]], "largest_force_eV_per_A": 0.118}, "notes_on_the_results": {"warnings": ["The Fermi level has reached r²SCAN's own conduction band, whose carriers hold it back, so the barriers are less sure. The edges are read just behind the relaxed atoms.", "The crystals have begun to react or mix, and the values include that. These atoms have lost at least half of their shortest bonds to their own crystal, and are bonded to the other: 1 O of Sr₂TiO₄ (from Ti to V)."]}, "run_times": ["structure search with the learned potential PET-MAD and D3 (213 atoms): 561 s on 16 vCPUs (AMD EPYC).", "r²SCAN+rVV10 potentials and edges of a bulk crystal in our DFT code (7 atoms): 4 s on 16 vCPUs (AMD EPYC).", "HSE06 band edges of a bulk crystal in our DFT code (7 atoms): 5 s on 16 vCPUs (AMD EPYC).", "r²SCAN+rVV10 relaxation of a slab in our DFT code, 4 runs (105 to 213 atoms): 122 to 1,722 s each on 16 vCPUs (AMD EPYC, Intel Xeon).", "r²SCAN+rVV10 single point of a slab in our DFT code (213 atoms): 273 s on 60 vCPUs (AMD EPYC).", "r²SCAN+rVV10 single point of a slab in our DFT code, 2 runs (105 to 108 atoms): 51 to 80 s each on 16 vCPUs (AMD EPYC)."]}